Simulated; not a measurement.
{"material": "I4₁/amd YSi₂(001) on R3m MoS₂(0001)", "family": "metals on semiconductors and insulators", "design": {"substrate": "MoS2 R3m", "film": "YSi2", "fit": 1}, "method": "One abrupt interface between two stoichiometric slabs in vacuum, at 0 K, with the film strained to the substrate. Each crystal was relaxed beforehand in r²SCAN+rVV10 in VASP. The learned potential PET-MAD ranked its faces and endings, and with D3 chose the arrangement, and but for a ferromagnet set the film's thinning and inner displacements and each slab's far face, which DFT holds as they are. r²SCAN+rVV10 in our DFT code (PAW, 480 eV, dipole correction) relaxed up to 6 Å on each side of the interface, and the same atoms of each slab alone, for up to three pairs of endings. The values are those of the pair with the highest work of separation less what its two cuts cost in the potential. Band edges are those of the unstrained bulk crystals in HSE06, plus any spin–orbit shift from r²SCAN in VASP, lined up by the atoms' potentials in each slab's middle, and followed to the interface along any field there.", "check_against_measurements": {"summary": "The barriers were compared with published measurements on 249 pairs, whatever face was measured and with a pair's two barriers related by its measured gap, and were 0.45 eV off for electrons and 0.53 for holes (root mean square), with the largest misses on wide gaps. Their differences between two substrates under one metal beat predicting none, though for electrons only narrowly without the gaps of over 5 eV, but those between two metals on one substrate didn't: they were 0.44 eV off against 0.38, though 70% of those measured at 0.2 eV or more had the right sign. The works were compared with those of 62 pairs, mostly from liquid drops on ceramics or glass and then raised by 28% (the median by which the solid metals' calculated surface energies exceed their liquids' measured surface tensions), and were 0.76 J/m² too high on average, most of all on nitrides, SiC and diamond, and their differences were worse than predicting none (1.04 against 0.54 J/m²). The dipole is unchecked. Where two metals' barriers were calculated to differ by 0.65 eV or more, the measured difference was typically a third of that, so a ranking of metals is the calculation's, and may not hold in real contacts. The 25 electron barriers that were calculated at 0.6 eV or less, with 1.5 eV or more for holes, were 0.5 eV too low on average. About a fifth of the library was added after this comparison: most of its magnets, ordered alloys and semimetals, every crystal of over 24 atoms, and those with Pr, Nd or a noble gas. Eleven electron barriers with those metals, seven of them Cr's, were then 0.77 eV off, or 0.43 without Cr on BN, which was 2.2 eV too low. Three more were stopped unfinished.", "properties": {"electron barrier": {"bar": "missed, with an error in a change of substrate of 0.63 eV, against a bar of 0.40 and 1.31 for predicting no change", "least_change_taken_as_resolved": "0.65 eV"}, "hole barrier": {"bar": "missed, with an error in a change of substrate of 0.80 eV, against a bar of 0.40 and 1.71 for predicting no change", "least_change_taken_as_resolved": "0.8 eV"}}, "failed": {"a barrier's change between two metals on one substrate": "an error of 0.44 eV, against a bar of 0.40 and 0.38 for predicting no change", "work of separation": "an error in a change of 1.04 J/m², against a bar of 0.45 and 0.54 for predicting no change"}}, "known_limit": "Against measurements of liquid metals on crystals with a gap, this method's works of separation did worse than predicting no change. They are those of ideal, clean faces, and can be many times the measured ones, above all on diamond, SiC and nitrides. Our DFT code often warns that a k-mesh, which is shifted off Γ, lacks the crystal's symmetry. For 107 bulk crystals with that warning, the HSE06 gaps were within 0.1 eV of VASP's. Its effect on the slabs is untested.", "warnings": ["Nothing tests whether the two crystals would react, or whether this interface could be grown. Other faces, endings or oxygen contents can give very different values."], "substrate": {"formula": "MoS2", "space_group": "R3m", "lattice_lengths_A": [3.178, 3.178, 18.608], "face": "(0001)", "cells_in_the_ending": 1, "outer_planes_before_relaxing": "S, Mo at 1.6 Å", "hse06_gap_eV": 1.41, "spin_orbit_coupling_included": true, "bare_ionisation_energy_eV": 5.74, "bare_electron_affinity_eV": 4.33}, "film": {"formula": "YSi2", "space_group": "I4_1/amd", "lattice_lengths_A": [3.953, 3.953, 14.593], "face": "(001)", "cells_in_the_ending": 1, "outer_planes_before_relaxing": "Si, Y at 1.2 Å, Si at 2.4 Å", "bare_work_function_eV": 4.55}, "fit": "5 cells of YSi₂(001) on 9 of MoS₂(0001), with [1-10] along [10-10], in 78.7 Å² and 168 atoms; the film is strained by +2.3% and −1.5% in the plane and −0.4% along its normal", "values": {"electron_barrier_eV": 0.35, "hole_barrier_eV": 1.06, "work_of_separation_J_per_m2": 0.35, "shortest_distance_across_A": 2.88, "interface_dipole_eV": -0.13}, "standard_errors": {}, "definitions": {"electron_barrier_eV": "The substrate's conduction edge less the Fermi level.", "hole_barrier_eV": "The Fermi level less the substrate's valence edge.", "work_of_separation_J_per_m2": "The energy to part the interface into two relaxed slabs, with the film still strained.", "shortest_distance_across_A": "The shortest distance between an atom of the substrate and one of the film.", "interface_dipole_eV": "How far joining raises the film's levels against the substrate's, from where a common vacuum level puts them."}, "search": ["the learned potential PET-MAD, with D3's dispersion, relaxed 32 placings, and has a work of separation of 0.49 J/m² for this one", "MoS₂ ends, before relaxing and in one cell of its face, in S, Mo at 1.6 Å", "YSi₂ ends, before relaxing and in one cell of its face, in Si, Y at 1.2 Å, Si at 2.4 Å"], "other_endings": [], "bonding": "shortest distance across 2.88 Å (Si–S, the film's atom first); contacts within 1.17 times their covalent radii and 0.7 Å of both atoms' shortest: none", "structure": {"cell_A": [[0.0, 5.504, 0.0], [-14.299, -2.752, 0.0], [0.0, 0.0, 50.4]], "symbols": "S Mo S S Mo S S Mo S S Mo S S Mo S S Mo S S Mo S S Mo S S Mo S S Mo S S Mo S S Mo S S Mo S S Mo S S Mo S S Mo S S Mo S S Mo S S Mo S S Mo S S Mo S S Mo S S Mo S S Mo S S Mo S S Mo S S Mo S S Mo S S Mo S S Mo S S Mo S S Mo S S Mo S S Mo S S Mo S S Mo S Si Y Si Si Y Si Si Y Si Si Y Si Si Y Si Si Y Si Si Y Si Si Y Si Si Y Si Si Y Si Si Y Si Si Y Si Si Y Si Si Y Si Si Y Si Si Y Si Si Y Si Si Y Si Si Y Si Si Y Si", "substrate_atoms": 108, "positions_from_the_learned_potential_A": [[-11.12, 0.93, 6.59], [-11.12, 2.76, 8.15], [-11.12, 0.93, 9.7], [-12.71, 0.0, 12.74], [-12.71, 1.83, 14.29], [-12.71, 0.0, 15.85], [-12.71, 1.83, 18.94], [-11.12, 0.92, 20.49], [-12.71, 1.83, 22.05], [-11.13, 0.91, 25.05], [-11.13, 2.75, 26.61], [-11.12, 0.91, 28.15], [-7.95, 0.93, 6.59], [-7.95, 2.76, 8.15], [-7.95, 0.93, 9.7], [-9.53, 0.0, 12.74], [-9.53, 1.83, 14.29], [-9.53, 0.0, 15.85], [-9.53, 1.83, 18.94], [-7.94, 0.92, 20.49], [-9.53, 1.83, 22.05], [-7.93, 0.91, 25.06], [-7.93, 2.74, 26.62], [-7.95, 0.91, 28.18], [-9.53, -1.83, 6.59], [-9.54, 0.01, 8.15], [-9.53, -1.82, 9.7], [-11.12, 2.75, 12.74], [-11.12, -0.92, 14.29], [-11.12, 2.75, 15.85], [-11.12, -0.92, 18.94], [-9.53, 3.67, 20.49], [-11.12, -0.92, 22.05], [-9.53, 3.66, 25.06], [-9.53, -0.0, 26.61], [-9.53, 3.66, 28.14], [-4.77, 0.93, 6.59], [-4.77, 2.76, 8.15], [-4.77, 0.93, 9.7], [-6.36, 0.0, 12.74], [-6.36, 1.83, 14.29], [-6.36, 0.0, 15.85], [-6.36, 1.83, 18.94], [-4.77, 0.92, 20.49], [-6.36, 1.83, 22.05], [-4.77, 0.91, 25.06], [-4.78, 2.74, 26.62], [-4.75, 0.91, 28.18], [-6.36, 3.68, 6.59], [-6.36, 0.01, 8.15], [-6.36, 3.68, 9.7], [-7.94, 2.75, 12.74], [-7.94, -0.92, 14.29], [-7.94, 2.75, 15.85], [-7.94, -0.92, 18.94], [-6.36, 3.67, 20.49], [-7.94, -0.92, 22.05], [-6.35, 3.67, 25.06], [-6.35, -0.01, 26.63], [-6.35, 3.66, 28.2], [-1.59, 0.93, 6.59], [-1.59, 2.76, 8.15], [-1.59, 0.93, 9.7], [-3.18, 0.0, 12.74], [-3.18, 1.83, 14.29], [-3.18, 0.0, 15.85], [-3.18, 1.83, 18.94], [-1.59, 0.92, 20.49], [-3.18, 1.83, 22.05], [-1.58, 0.91, 25.05], [-1.58, 2.75, 26.61], [-1.58, 0.91, 28.15], [-3.18, 3.68, 6.59], [-3.18, 0.01, 8.15], [-3.18, 3.68, 9.7], [-4.77, 2.75, 12.74], [-4.77, 4.59, 14.29], [-4.77, 2.75, 15.85], [-4.77, -0.92, 18.94], [-3.18, 3.67, 20.49], [-4.77, -0.92, 22.05], [-3.18, 3.66, 25.06], [-3.18, -0.0, 26.6], [-3.18, 3.67, 28.14], [-12.71, -1.83, 6.59], [-12.71, 0.01, 8.15], [-12.71, -1.82, 9.7], [-0.0, 0.0, 12.74], [-0.0, 1.83, 14.29], [-14.3, -2.75, 15.85], [-0.0, 1.83, 18.94], [-12.71, -1.83, 20.49], [-14.3, -0.92, 22.05], [-12.71, -1.84, 25.06], [-12.72, -0.01, 26.62], [-12.7, -1.84, 28.19], [-0.0, 3.68, 6.59], [-0.0, 0.01, 8.15], [-0.0, 3.68, 9.7], [-1.59, 2.75, 12.74], [-1.59, 4.59, 14.29], [-1.59, 2.75, 15.85], [-1.59, 4.59, 18.94], [-0.0, 3.67, 20.49], [-1.59, 4.59, 22.05], [-14.29, 0.91, 25.06], [-14.29, 2.74, 26.62], [-0.01, 3.66, 28.19], [-2.09, 2.33, 43.81], [-13.52, -0.42, 42.72], [-2.09, 2.34, 41.52], [-0.65, 3.71, 40.28], [-0.66, 0.96, 39.09], [-0.65, 3.71, 37.97], [-13.53, -0.42, 36.73], [-2.09, 2.33, 35.6], [-13.52, -0.42, 34.43], [-0.65, 0.96, 33.19], [-0.65, 3.71, 31.95], [-0.71, 0.96, 30.86], [-7.81, 2.33, 43.81], [-4.94, 2.33, 42.72], [-7.81, 2.34, 41.52], [-6.37, 3.71, 40.28], [-6.38, 0.96, 39.09], [-6.37, 3.71, 37.97], [-4.95, 2.33, 36.73], [-7.81, 2.33, 35.61], [-4.95, 2.34, 34.43], [-6.38, 0.96, 33.2], [-6.38, 3.7, 31.92], [-6.38, 0.95, 30.9], [-4.95, -0.42, 43.81], [-2.08, 5.09, 42.72], [-4.95, -0.41, 41.52], [-3.51, 0.96, 40.28], [-3.52, 3.71, 39.09], [-3.51, 0.96, 37.97], [-2.09, 5.08, 36.73], [-4.95, -0.42, 35.61], [-2.08, 5.08, 34.43], [-3.52, 3.71, 33.19], [-3.52, 0.95, 32.01], [-3.5, 3.7, 30.86], [-13.53, 2.33, 43.81], [-10.66, 2.33, 42.72], [-13.53, 2.34, 41.52], [-12.09, -1.79, 40.28], [-12.1, 0.96, 39.09], [-12.09, -1.79, 37.97], [-10.67, 2.33, 36.73], [-13.53, 2.33, 35.61], [-10.67, 2.33, 34.43], [-12.1, 0.96, 33.18], [-12.11, -1.79, 31.94], [-12.06, 0.95, 30.87], [-10.67, -0.42, 43.81], [-7.8, -0.42, 42.72], [-10.67, -0.41, 41.52], [-9.23, 0.96, 40.28], [-9.24, 3.71, 39.09], [-9.23, 0.96, 37.97], [-7.81, -0.42, 36.73], [-10.67, -0.42, 35.61], [-7.81, -0.43, 34.43], [-9.24, 3.7, 33.19], [-9.23, 0.95, 32.0], [-9.26, 3.7, 30.85]], "relaxed_positions_A": [[-11.12, 0.93, 6.59], [-11.12, 2.76, 8.15], [-11.12, 0.93, 9.7], [-12.71, 0.0, 12.74], [-12.71, 1.83, 14.29], [-12.71, 0.0, 15.85], [-12.71, 1.83, 18.94], [-11.12, 0.92, 20.49], [-12.71, 1.83, 22.05], [-11.13, 0.92, 25.04], [-11.12, 2.75, 26.59], [-11.11, 0.92, 28.15], [-7.95, 0.93, 6.59], [-7.95, 2.76, 8.15], [-7.95, 0.93, 9.7], [-9.53, 0.0, 12.74], [-9.53, 1.83, 14.29], [-9.53, 0.0, 15.85], [-9.53, 1.83, 18.94], [-7.94, 0.92, 20.49], [-9.53, 1.83, 22.05], [-7.93, 0.92, 25.05], [-7.94, 2.75, 26.61], [-7.96, 0.92, 28.16], [-9.53, -1.83, 6.59], [-9.54, 0.01, 8.15], [-9.53, -1.82, 9.7], [-11.12, 2.75, 12.74], [-11.12, -0.92, 14.29], [-11.12, 2.75, 15.85], [-11.12, -0.92, 18.94], [-9.53, 3.67, 20.49], [-11.12, -0.92, 22.05], [-9.53, 3.66, 25.04], [-9.53, 0.0, 26.58], [-9.54, 3.68, 28.13], [-4.77, 0.93, 6.59], [-4.77, 2.76, 8.15], [-4.77, 0.93, 9.7], [-6.36, 0.0, 12.74], [-6.36, 1.83, 14.29], [-6.36, 0.0, 15.85], [-6.36, 1.83, 18.94], [-4.77, 0.92, 20.49], [-6.36, 1.83, 22.05], [-4.78, 0.92, 25.05], [-4.77, 2.75, 26.61], [-4.75, 0.92, 28.17], [-6.36, 3.68, 6.59], [-6.36, 0.01, 8.15], [-6.36, 3.68, 9.7], [-7.94, 2.75, 12.74], [-7.94, -0.92, 14.29], [-7.94, 2.75, 15.85], [-7.94, -0.92, 18.94], [-6.36, 3.67, 20.49], [-7.94, -0.92, 22.05], [-6.35, 3.68, 25.07], [-6.35, 0.0, 26.62], [-6.36, 3.67, 28.19], [-1.59, 0.93, 6.59], [-1.59, 2.76, 8.15], [-1.59, 0.93, 9.7], [-3.18, 0.0, 12.74], [-3.18, 1.83, 14.29], [-3.18, 0.0, 15.85], [-3.18, 1.83, 18.94], [-1.59, 0.92, 20.49], [-3.18, 1.83, 22.05], [-1.58, 0.92, 25.04], [-1.59, 2.75, 26.59], [-1.6, 0.92, 28.14], [-3.18, 3.68, 6.59], [-3.18, 0.01, 8.15], [-3.18, 3.68, 9.7], [-4.77, 2.75, 12.74], [-4.77, 4.59, 14.29], [-4.77, 2.75, 15.85], [-4.77, -0.92, 18.94], [-3.18, 3.67, 20.49], [-4.77, -0.92, 22.05], [-3.18, 3.66, 25.04], [-3.18, 0.0, 26.58], [-3.17, 3.67, 28.13], [-12.71, -1.83, 6.59], [-12.71, 0.01, 8.15], [-12.71, -1.82, 9.7], [0.0, 0.0, 12.74], [0.0, 1.83, 14.29], [-14.3, -2.75, 15.85], [0.0, 1.83, 18.94], [-12.71, -1.83, 20.49], [-14.3, -0.92, 22.05], [-12.72, -1.83, 25.06], [-12.71, 0.0, 26.62], [-12.7, -1.83, 28.18], [-0.0, 3.68, 6.59], [-0.0, 0.01, 8.15], [-0.0, 3.68, 9.7], [-1.59, 2.75, 12.74], [-1.59, 4.59, 14.29], [-1.59, 2.75, 15.85], [-1.59, 4.59, 18.94], [0.0, 3.67, 20.49], [-1.59, 4.59, 22.05], [-14.29, 0.92, 25.06], [-14.3, 2.75, 26.62], [-0.01, 3.67, 28.18], [-2.09, 2.32, 43.86], [-13.53, -0.43, 42.77], [-2.09, 2.33, 41.58], [-0.66, 3.7, 40.34], [-0.66, 0.95, 39.14], [-0.66, 3.7, 38.03], [-13.53, -0.44, 36.79], [-2.09, 2.32, 35.68], [-13.53, -0.43, 34.49], [-0.65, 0.94, 33.29], [-0.66, 3.69, 32.08], [-0.67, 0.94, 31.01], [-7.81, 2.32, 43.86], [-4.95, 2.32, 42.77], [-7.81, 2.33, 41.58], [-6.38, 3.7, 40.34], [-6.38, 0.95, 39.14], [-6.38, 3.7, 38.03], [-4.95, 2.32, 36.79], [-7.81, 2.32, 35.69], [-4.96, 2.33, 34.49], [-6.38, 0.94, 33.29], [-6.38, 3.69, 32.04], [-6.38, 0.94, 31.01], [-4.95, -0.43, 43.86], [-2.09, 5.07, 42.77], [-4.95, -0.42, 41.58], [-3.52, 0.95, 40.34], [-3.52, 3.7, 39.14], [-3.52, 0.95, 38.03], [-2.09, 5.07, 36.79], [-4.95, -0.43, 35.69], [-2.08, 5.07, 34.49], [-3.52, 3.7, 33.3], [-3.52, 0.95, 32.12], [-3.51, 3.7, 31.0], [-13.53, 2.32, 43.86], [-10.67, 2.32, 42.77], [-13.53, 2.33, 41.58], [-12.1, -1.8, 40.34], [-12.1, 0.95, 39.14], [-12.1, -1.8, 38.03], [-10.67, 2.32, 36.79], [-13.53, 2.32, 35.69], [-10.67, 2.32, 34.49], [-12.1, 0.95, 33.29], [-12.1, -1.81, 32.07], [-12.09, 0.95, 31.01], [-10.67, -0.43, 43.86], [-7.81, -0.43, 42.77], [-10.67, -0.42, 41.58], [-9.24, 0.95, 40.34], [-9.24, 3.7, 39.14], [-9.24, 0.95, 38.03], [-7.81, -0.44, 36.79], [-10.67, -0.43, 35.69], [-7.8, -0.43, 34.49], [-9.23, 3.7, 33.3], [-9.24, 0.94, 32.12], [-9.24, 3.7, 31.0]], "largest_force_eV_per_A": 0.049}, "run_times": ["structure search with the learned potential PET-MAD and D3 (168 atoms): 184 s on 16 vCPUs (AMD EPYC).", "r²SCAN+rVV10 potentials and edges of a bulk crystal in our DFT code (3 atoms): 9 s on 16 vCPUs (AMD EPYC).", "HSE06 band edges of a bulk crystal in our DFT code (3 atoms): 17 s on 16 vCPUs (AMD EPYC).", "r²SCAN+rVV10 relaxation of a slab in our DFT code, 3 runs (60 to 168 atoms): 55 to 413 s each on 16 vCPUs (AMD EPYC).", "r²SCAN+rVV10 single point of a slab in our DFT code, 3 runs (60 to 168 atoms): 26 to 279 s each on 16 vCPUs (AMD EPYC, Intel Xeon)."]}